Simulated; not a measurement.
{"material": "F-43m YNiSb(110) on I4mm BaSrTi₂O₆(100) [perovskite (110)]", "family": "junctions of semiconductors and insulators", "design": {"substrate": "BaSrTi2O6", "film": "YNiSb", "fit": 1}, "method": "One abrupt interface between two stoichiometric slabs in vacuum, at 0 K, with the film strained to the substrate. Indices are on the axes of each space group's standard setting. Each crystal was relaxed beforehand in r²SCAN+rVV10 in VASP. The learned potential PET-MAD ranked its faces and endings, and with D3 chose the arrangement, and but for magnetic metals and some other magnets set the film's thinning and inner displacements and each slab's far face, which DFT holds as they are. r²SCAN+rVV10 in our DFT code (PAW, 480 eV, dipole correction) relaxed up to 6 Å on each side of the interface, and the same atoms of each slab alone, for up to three pairs of endings. The values are those of the pair with the highest work of separation less the cost of its two cuts, which is the potential's less what the bare slabs gain in DFT. Band edges are those of the unstrained bulk crystals in HSE06, plus any spin–orbit shift from r²SCAN in VASP, lined up by the atoms' potentials in each slab's middle, and followed to the interface along any field there.", "check_against_measurements": {"summary": "The valence offsets were compared with published measurements on 103 pairs, whatever face was measured, and the conduction offsets on 40, many of them derived from measured gaps. They were 0.91 and 0.93 eV off (root mean square). Half of the valence offsets were within 0.38 eV, but 19 missed by over 1 eV, and the worst by 3.9 eV. Sorted afterwards, those with a face that is said to be made neutral by a partly filled plane, or with a warning of a field, did no better than predicting no change, and those with a gap of over 6 eV were about 1.2 eV off. The work and the dipole are unchecked. About a fifth of the library was added after this comparison: most of its magnets, ordered alloys and semimetals, every crystal of over 24 atoms, and those with Pr, Nd or a noble gas.", "properties": {"valence offset": {"bar": "missed, with a mean error in a change of 0.92 eV, against a bar of 0.35 and 1.76 for predicting no change", "least_change_taken_as_resolved": "0.95 eV"}, "conduction offset": {"bar": "missed, with a mean error in a change of 0.70 eV, against a bar of 0.35 and 1.42 for predicting no change", "least_change_taken_as_resolved": "0.95 eV"}}}, "known_limit": "Our DFT code often warns that a k-mesh, which is shifted off Γ, lacks the crystal's symmetry. For 107 bulk crystals with that warning, the HSE06 gaps were within 0.1 eV of VASP's. Its effect on the slabs is untested.", "warnings": ["BaSrTi₂O₆ is a small ordered cell, which stands for a crystal whose mixed atoms are usually disordered. Its gap and band edges may differ from a random one's by a few tenths of an eV.", "Nothing tests how far the two crystals would react in time, or whether this interface could be grown. Other faces, endings or oxygen contents can give very different values."], "caution": "Some of these results are doubtful; see the notes after them.", "substrate": {"formula": "BaSrTi2O6", "space_group": "I4mm", "lattice_lengths_A": [5.577, 5.577, 7.928], "face": "(100)", "cells_in_the_ending": 1, "outer_planes_before_relaxing": "O₂, BaSrTi₂O₂ at 1.4 Å, O₄ at 2.8 Å (the cut goes through a plane of O₄, and leaves it partly filled, with O₂)", "on_the_relaxed_bare_face": "each element's outermost atom lies at a depth of 0.0 Å for O, 0.9 Å for Ba, 1.1 Å for Sr and 1.2 Å for Ti", "hse06_gap_eV": 3.31, "r2scan_rvv10_gap_without_spin_orbit_coupling_eV": 2.23, "spin_orbit_coupling_included": true, "bare_ionisation_energy_eV": 7.02, "bare_electron_affinity_eV": 3.72}, "film": {"formula": "YNiSb", "space_group": "F-43m", "lattice_lengths_A": [6.312, 6.312, 6.312], "face": "(110)", "cells_in_the_ending": 1, "outer_planes_before_relaxing": "YNiSb, YNiSb at 2.2 Å", "on_the_relaxed_bare_face": "each element's outermost atom lies at a depth of 0.0 Å for Sb, 0.1 Å for Y and 0.3 Å for Ni", "note": "The lattice lengths are the unstrained crystal's, and the bare levels the strained film's.", "hse06_gap_eV": 0.4, "r2scan_rvv10_gap_without_spin_orbit_coupling_eV": 0.4, "spin_orbit_coupling_included": true, "bare_ionisation_energy_eV": 3.87, "bare_electron_affinity_eV": 3.46}, "fit": "3 cells of YNiSb(110) on 2 of BaSrTi₂O₆(100), with [1-1-2] along [001], in 88.4 Å² and 230 atoms; the film is strained by +2.5% and +2.0% in the plane and −1.3% along its normal", "values": {"valence_offset_eV": 3.1, "conduction_offset_eV": 0.19, "work_of_separation_J_per_m2": 1.61, "shortest_distance_across_A": 1.97, "interface_dipole_eV": -0.06, "alignment": "staggered (type II), with the lower conduction edge in BaSrTi₂O₆ and the higher valence edge in YNiSb"}, "standard_errors": {"valence_offset_eV": 0.2, "conduction_offset_eV": 0.2, "interface_dipole_eV": 0.2}, "definitions": {"valence_offset_eV": "The film's valence edge less the substrate's.", "conduction_offset_eV": "The film's conduction edge less the substrate's.", "work_of_separation_J_per_m2": "The energy to part the interface into two relaxed slabs, with the film still strained.", "shortest_distance_across_A": "The shortest distance between an atom of the substrate and one of the film.", "interface_dipole_eV": "How far joining raises the film's levels against the substrate's, from where a common vacuum level puts them.", "standard_errors": "Rough allowances for tied endings, a field in a slab, charge in r²SCAN's bands or a semimetal's gap on the k-mesh. They aren't statistical, and leave out the method's own error."}, "search": ["the learned potential PET-MAD, with D3's dispersion, relaxed 32 placings, and has a work of separation of 1.69 J/m² for this one", "BaSrTi₂O₆ ends, before relaxing and in one cell of its face, in O₂, BaSrTi₂O₂ at 1.4 Å, O₄ at 2.8 Å (the cut goes through a plane of O₄, and leaves it partly filled, with O₂)", "YNiSb ends, before relaxing and in one cell of its face, in YNiSb, YNiSb at 2.2 Å", "BaSrTi₂O₆'s indices are on its ordered cell's axes, and its (100) is the (110) face of its parent perovskite"], "other_endings": [], "bonding": "shortest distance across 1.97 Å (Ni–O, the film's atom first); contacts within 1.17 times their covalent radii and 0.7 Å of both atoms' shortest: Ni–O 2.3 per nm² at 1.97–2.09 Å, Y–O 6.8 per nm² at 2.16–2.59 Å, Sb–Ti 1.1 per nm² at 3.33 Å, Sb–Ba 2.3 per nm² at 3.54–3.62 Å, Sb–Sr 2.3 per nm² at 3.56–3.58 Å, Ni–Sr 1.1 per nm² at 3.66 Å", "structure": {"cell_A": [[0.0, 7.928, 0.0], [-11.154, 0.0, 0.0], [0.0, 0.0, 53.76]], "symbols": "O O Ba Sr Ti Ti O O O O O O Ba Sr Ti Ti O O O O O O Ba Sr Ti Ti O O O O O O Ba Sr Ti Ti O O O O O O Ba Sr Ti Ti O O O O O O Ba Sr Ti Ti O O O O O O Ba Sr Ti Ti O O O O O O Ba Sr Ti Ti O O O O O O Ba Sr Ti Ti O O O O O O Ba Sr Ti Ti O O O O O O Ba Sr Ti Ti O O O O O O Ba Sr Ti Ti O O O O O O Ba Sr Ti Ti O O O O O O Ba Sr Ti Ti O O O O Y Ni Sb Y Ni Sb Y Ni Sb Y Ni Sb Y Ni Sb Y Ni Sb Y Ni Sb Y Ni Sb Y Ni Sb Y Ni Sb Y Ni Sb Y Ni Sb Y Ni Sb Y Ni Sb Y Ni Sb Y Ni Sb Y Ni Sb Y Ni Sb Y Ni Sb Y Ni Sb Y Ni Sb Y Ni Sb Y Ni Sb Y Ni Sb Y Ni Sb Y Ni Sb Y Ni Sb Y Ni Sb Y Ni Sb Y Ni Sb", "substrate_atoms": 140, "positions_from_the_learned_potential_A": [[-4.37, 2.05, 6.57], [-1.24, 5.78, 6.57], [-5.58, 7.88, 7.5], [-5.61, 3.92, 7.75], [-2.54, 5.9, 7.74], [-3.07, 1.96, 7.73], [-2.81, 7.87, 7.62], [-2.77, 3.89, 7.73], [-1.52, 5.95, 9.23], [-4.36, 5.86, 8.93], [-4.08, 1.87, 9.22], [-1.24, 1.91, 8.95], [-2.8, 3.93, 10.5], [-2.78, 7.92, 10.49], [-5.64, 1.98, 10.46], [-5.52, 5.98, 10.46], [-5.59, 3.87, 10.46], [-5.56, 7.84, 10.47], [-4.18, 1.91, 11.86], [-1.4, 1.91, 11.86], [-1.39, 5.87, 11.87], [-4.19, 5.87, 11.87], [-5.58, 7.89, 13.26], [-5.58, 3.95, 13.26], [-2.79, 5.95, 13.26], [-2.79, 1.98, 13.26], [-2.79, 7.84, 13.26], [-2.79, 3.88, 13.26], [-1.39, 5.87, 14.65], [-4.19, 5.87, 14.65], [-4.18, 1.91, 14.66], [-1.4, 1.91, 14.66], [-2.79, 3.93, 16.05], [-2.79, 7.92, 16.05], [-5.58, 1.98, 16.05], [-5.58, 5.95, 16.05], [-5.58, 3.88, 16.05], [-5.58, 7.84, 16.05], [-4.18, 1.91, 17.44], [-1.4, 1.91, 17.44], [-1.39, 5.87, 17.45], [-4.19, 5.87, 17.45], [-5.58, 7.89, 18.84], [-5.58, 3.95, 18.84], [-2.79, 5.95, 18.84], [-2.79, 1.98, 18.84], [-2.79, 7.84, 18.84], [-2.79, 3.88, 18.84], [-1.41, 5.88, 20.3], [-4.2, 5.89, 20.26], [-4.15, 1.91, 20.33], [-1.38, 1.93, 20.24], [-2.79, 3.9, 21.6], [-2.8, 7.88, 21.56], [-5.61, 1.93, 21.69], [-5.58, 5.92, 21.58], [-5.61, 3.92, 21.65], [-5.49, 7.88, 21.73], [-4.21, 2.05, 23.26], [-1.38, 1.95, 23.01], [-1.34, 5.76, 23.16], [-4.16, 5.73, 23.02], [-5.62, 0.04, 24.58], [-5.63, 3.96, 24.3], [-2.95, 5.91, 24.35], [-2.63, 1.9, 24.34], [-2.83, 7.78, 24.24], [-2.53, 3.79, 24.8], [-4.17, 5.68, 25.68], [-1.46, 1.64, 25.81], [-9.95, 2.05, 6.57], [-6.82, 5.78, 6.57], [-0.0, 7.88, 7.5], [-0.03, 3.92, 7.75], [-8.11, 5.9, 7.74], [-8.64, 1.96, 7.73], [-8.38, 7.87, 7.62], [-8.35, 3.89, 7.73], [-7.09, 5.95, 9.23], [-9.94, 5.86, 8.93], [-9.66, 1.87, 9.22], [-6.81, 1.91, 8.95], [-8.38, 3.93, 10.5], [-8.36, 7.92, 10.49], [-0.06, 1.98, 10.46], [-11.1, 5.98, 10.46], [-0.01, 3.87, 10.46], [-11.14, 7.84, 10.47], [-9.76, 1.91, 11.86], [-6.97, 1.91, 11.86], [-6.97, 5.87, 11.87], [-9.76, 5.87, 11.87], [0.0, 7.89, 13.26], [0.0, 3.95, 13.26], [-8.37, 5.95, 13.26], [-8.37, 1.98, 13.26], [-8.37, 7.84, 13.26], [-8.37, 3.88, 13.26], [-6.97, 5.87, 14.65], [-9.76, 5.87, 14.65], [-9.76, 1.91, 14.66], [-6.97, 1.91, 14.66], [-8.37, 3.93, 16.05], [-8.37, 7.92, 16.05], [0.0, 1.98, 16.05], [0.0, 5.95, 16.05], [0.0, 3.88, 16.05], [0.0, 7.84, 16.05], [-9.76, 1.91, 17.44], [-6.97, 1.91, 17.44], [-6.97, 5.87, 17.45], [-9.76, 5.87, 17.45], [0.0, 7.89, 18.84], [0.0, 3.95, 18.84], [-8.37, 5.95, 18.84], [-8.37, 1.98, 18.84], [-8.37, 7.84, 18.84], [-8.37, 3.88, 18.84], [-6.97, 5.92, 20.28], [-9.75, 5.9, 20.29], [-9.76, 1.91, 20.23], [-6.98, 1.89, 20.32], [-8.36, 3.93, 21.6], [-8.38, 7.88, 21.6], [-11.13, 1.93, 21.53], [-0.01, 5.9, 21.65], [-11.12, 3.89, 21.64], [-0.05, 7.86, 21.65], [-9.72, 1.88, 22.95], [-6.92, 1.92, 23.16], [-6.96, 6.01, 23.09], [-9.77, 5.98, 23.14], [-0.05, 7.86, 24.36], [-11.08, 3.88, 24.27], [-8.27, 5.86, 24.41], [-8.55, 1.99, 24.4], [-8.42, 0.07, 24.77], [-8.38, 3.99, 24.32], [-7.04, 5.95, 25.84], [-9.87, 2.07, 25.64], [-1.83, 7.03, 47.11], [-0.95, 4.33, 46.94], [-3.66, 4.43, 47.19], [-1.86, 3.03, 44.92], [-0.92, 0.4, 44.93], [-11.13, 5.7, 44.94], [-1.85, 7.01, 42.72], [-0.91, 4.39, 42.72], [-3.7, 4.38, 42.72], [-1.85, 3.04, 40.52], [-0.91, 0.43, 40.52], [-11.13, 5.7, 40.52], [-1.85, 7.01, 38.32], [-0.91, 4.39, 38.32], [-3.7, 4.38, 38.32], [-1.85, 3.04, 36.12], [-0.91, 0.43, 36.12], [-11.13, 5.7, 36.12], [-1.85, 7.01, 33.91], [-0.91, 4.39, 33.91], [-3.7, 4.38, 33.91], [-1.82, 3.04, 31.7], [-0.89, 0.44, 31.73], [-11.11, 5.68, 31.69], [-1.83, 7.03, 29.54], [-0.87, 4.39, 29.46], [-3.66, 4.4, 29.57], [-2.02, 3.3, 27.07], [-1.04, 0.51, 27.42], [-11.1, 5.83, 27.25], [-5.55, 1.74, 47.11], [-4.66, 6.97, 46.94], [-7.38, 7.07, 47.19], [-5.57, 5.67, 44.92], [-4.64, 3.04, 44.93], [-3.7, 0.42, 44.94], [-5.57, 1.72, 42.72], [-4.63, 7.03, 42.72], [-7.42, 7.02, 42.72], [-5.57, 5.69, 40.52], [-4.63, 3.07, 40.52], [-3.7, 0.41, 40.52], [-5.57, 1.72, 38.32], [-4.63, 7.03, 38.32], [-7.42, 7.02, 38.32], [-5.57, 5.69, 36.12], [-4.63, 3.07, 36.12], [-3.7, 0.41, 36.12], [-5.57, 1.72, 33.91], [-4.63, 7.03, 33.91], [-7.42, 7.02, 33.91], [-5.59, 5.67, 31.73], [-4.59, 3.09, 31.77], [-3.69, 0.39, 31.77], [-5.61, 1.67, 29.68], [-4.62, 7.03, 29.61], [-7.46, 7.01, 29.49], [-5.51, 5.65, 27.39], [-4.66, 2.92, 27.65], [-3.7, 0.53, 27.54], [-9.27, 4.39, 47.11], [-8.38, 1.69, 46.94], [-11.1, 1.79, 47.19], [-9.29, 0.39, 44.92], [-8.36, 5.69, 44.93], [-7.41, 3.06, 44.94], [-9.29, 4.37, 42.72], [-8.35, 1.75, 42.72], [-11.13, 1.73, 42.72], [-9.29, 0.4, 40.52], [-8.35, 5.71, 40.52], [-7.42, 3.05, 40.52], [-9.29, 4.37, 38.32], [-8.35, 1.75, 38.32], [-11.13, 1.73, 38.32], [-9.29, 0.4, 36.12], [-8.35, 5.71, 36.12], [-7.42, 3.05, 36.12], [-9.29, 4.37, 33.91], [-8.35, 1.75, 33.91], [-11.13, 1.73, 33.91], [-9.31, 0.4, 31.69], [-8.37, 5.7, 31.69], [-7.47, 3.06, 31.72], [-9.25, 4.36, 29.4], [-8.38, 1.7, 29.47], [-11.14, 1.78, 29.4], [-9.21, 0.54, 27.08], [-8.46, 5.73, 27.16], [-7.22, 2.94, 27.31]], "relaxed_positions_A": [[-4.37, 2.05, 6.57], [-1.24, 5.78, 6.57], [-5.58, 7.88, 7.5], [-5.61, 3.92, 7.75], [-2.54, 5.9, 7.74], [-3.07, 1.96, 7.73], [-2.81, 7.87, 7.62], [-2.77, 3.89, 7.73], [-1.52, 5.95, 9.23], [-4.36, 5.86, 8.93], [-4.08, 1.87, 9.22], [-1.24, 1.91, 8.95], [-2.8, 3.93, 10.5], [-2.78, 7.92, 10.49], [-5.64, 1.98, 10.46], [-5.52, 5.98, 10.46], [-5.59, 3.87, 10.46], [-5.56, 7.84, 10.47], [-4.18, 1.91, 11.86], [-1.4, 1.91, 11.86], [-1.39, 5.87, 11.87], [-4.19, 5.87, 11.87], [-5.58, 7.89, 13.26], [-5.58, 3.95, 13.26], [-2.79, 5.95, 13.26], [-2.79, 1.98, 13.26], [-2.79, 7.84, 13.26], [-2.79, 3.88, 13.26], [-1.39, 5.87, 14.65], [-4.19, 5.87, 14.65], [-4.18, 1.91, 14.66], [-1.4, 1.91, 14.66], [-2.79, 3.93, 16.05], [-2.79, 7.92, 16.05], [-5.58, 1.98, 16.05], [-5.58, 5.95, 16.05], [-5.58, 3.88, 16.05], [-5.58, 7.84, 16.05], [-4.18, 1.91, 17.44], [-1.4, 1.91, 17.44], [-1.39, 5.87, 17.45], [-4.19, 5.87, 17.45], [-5.58, 7.89, 18.84], [-5.58, 3.95, 18.84], [-2.79, 5.95, 18.84], [-2.79, 1.98, 18.84], [-2.79, 7.84, 18.84], [-2.79, 3.88, 18.84], [-1.41, 5.88, 20.29], [-4.2, 5.89, 20.25], [-4.16, 1.91, 20.32], [-1.38, 1.92, 20.23], [-2.78, 3.91, 21.6], [-2.8, 7.88, 21.57], [-5.6, 1.95, 21.68], [-5.58, 5.94, 21.58], [-5.61, 3.91, 21.65], [-5.49, 7.86, 21.73], [-4.21, 2.04, 23.25], [-1.39, 1.94, 23.0], [-1.34, 5.75, 23.16], [-4.16, 5.74, 23.03], [-5.61, 0.03, 24.58], [-5.64, 3.98, 24.29], [-2.94, 5.91, 24.36], [-2.62, 1.91, 24.34], [-2.82, 7.78, 24.26], [-2.59, 3.8, 24.79], [-4.17, 5.72, 25.71], [-1.42, 1.68, 25.77], [-9.95, 2.05, 6.57], [-6.82, 5.78, 6.57], [-0.0, 7.88, 7.5], [-0.03, 3.92, 7.75], [-8.11, 5.9, 7.74], [-8.64, 1.96, 7.73], [-8.38, 7.87, 7.62], [-8.35, 3.89, 7.73], [-7.09, 5.95, 9.23], [-9.94, 5.86, 8.93], [-9.66, 1.87, 9.22], [-6.81, 1.91, 8.95], [-8.38, 3.93, 10.5], [-8.36, 7.92, 10.49], [-0.06, 1.98, 10.46], [-11.1, 5.98, 10.46], [-0.01, 3.87, 10.46], [-11.14, 7.84, 10.47], [-9.76, 1.91, 11.86], [-6.97, 1.91, 11.86], [-6.97, 5.87, 11.87], [-9.76, 5.87, 11.87], [0.0, 7.89, 13.26], [0.0, 3.95, 13.26], [-8.37, 5.95, 13.26], [-8.37, 1.98, 13.26], [-8.37, 7.84, 13.26], [-8.37, 3.88, 13.26], [-6.97, 5.87, 14.65], [-9.76, 5.87, 14.65], [-9.76, 1.91, 14.66], [-6.97, 1.91, 14.66], [-8.37, 3.93, 16.05], [-8.37, 7.92, 16.05], [0.0, 1.98, 16.05], [0.0, 5.95, 16.05], [0.0, 3.88, 16.05], [0.0, 7.84, 16.05], [-9.76, 1.91, 17.44], [-6.97, 1.91, 17.44], [-6.97, 5.87, 17.45], [-9.76, 5.87, 17.45], [0.0, 7.89, 18.84], [0.0, 3.95, 18.84], [-8.37, 5.95, 18.84], [-8.37, 1.98, 18.84], [-8.37, 7.84, 18.84], [-8.37, 3.88, 18.84], [-6.97, 5.92, 20.27], [-9.76, 5.89, 20.28], [-9.76, 1.9, 20.22], [-6.98, 1.88, 20.32], [-8.36, 3.94, 21.61], [-8.37, 7.89, 21.61], [-11.13, 1.94, 21.52], [-0.01, 5.91, 21.64], [-11.12, 3.88, 21.62], [-0.06, 7.86, 21.64], [-9.72, 1.88, 22.95], [-6.92, 1.91, 23.16], [-6.94, 5.99, 23.09], [-9.77, 5.96, 23.11], [-0.05, 7.87, 24.35], [-11.08, 3.86, 24.26], [-8.27, 5.92, 24.41], [-8.54, 2.02, 24.4], [-8.42, 0.02, 24.7], [-8.41, 3.97, 24.32], [-7.02, 5.92, 25.82], [-9.85, 2.02, 25.64], [-1.83, 7.02, 47.11], [-0.95, 4.32, 46.93], [-3.66, 4.42, 47.18], [-1.86, 3.02, 44.92], [-0.92, 0.39, 44.93], [-11.13, 5.7, 44.94], [-1.85, 7.0, 42.72], [-0.91, 4.38, 42.72], [-3.7, 4.37, 42.72], [-1.85, 3.03, 40.52], [-0.91, 0.42, 40.52], [-11.13, 5.69, 40.52], [-1.85, 7.0, 38.31], [-0.91, 4.38, 38.31], [-3.7, 4.37, 38.31], [-1.85, 3.03, 36.11], [-0.91, 0.42, 36.11], [-11.13, 5.69, 36.11], [-1.85, 7.0, 33.91], [-0.91, 4.38, 33.91], [-3.7, 4.37, 33.91], [-1.81, 3.03, 31.7], [-0.9, 0.43, 31.72], [-11.11, 5.67, 31.7], [-1.82, 6.99, 29.54], [-0.89, 4.36, 29.48], [-3.65, 4.36, 29.57], [-1.99, 3.3, 27.08], [-1.06, 0.47, 27.43], [-11.11, 5.82, 27.24], [-5.55, 1.73, 47.11], [-4.66, 6.96, 46.93], [-7.38, 7.07, 47.18], [-5.57, 5.66, 44.92], [-4.64, 3.04, 44.93], [-3.7, 0.41, 44.94], [-5.57, 1.71, 42.72], [-4.63, 7.02, 42.72], [-7.42, 7.01, 42.72], [-5.57, 5.68, 40.52], [-4.63, 3.06, 40.52], [-3.7, 0.4, 40.52], [-5.57, 1.71, 38.31], [-4.63, 7.02, 38.31], [-7.42, 7.01, 38.31], [-5.57, 5.68, 36.11], [-4.63, 3.06, 36.11], [-3.7, 0.4, 36.11], [-5.57, 1.71, 33.91], [-4.63, 7.02, 33.91], [-7.42, 7.01, 33.91], [-5.59, 5.67, 31.72], [-4.6, 3.08, 31.76], [-3.68, 0.4, 31.76], [-5.64, 1.65, 29.68], [-4.63, 7.02, 29.59], [-7.48, 6.99, 29.48], [-5.52, 5.62, 27.41], [-4.66, 2.9, 27.66], [-3.65, 0.56, 27.58], [-9.27, 4.38, 47.11], [-8.38, 1.68, 46.93], [-11.1, 1.78, 47.18], [-9.29, 0.38, 44.92], [-8.36, 5.68, 44.93], [-7.41, 3.05, 44.94], [-9.29, 4.36, 42.72], [-8.35, 1.74, 42.72], [-11.13, 1.72, 42.72], [-9.29, 0.39, 40.52], [-8.35, 5.7, 40.52], [-7.42, 3.04, 40.52], [-9.29, 4.36, 38.31], [-8.35, 1.74, 38.31], [-11.13, 1.72, 38.31], [-9.29, 0.39, 36.11], [-8.35, 5.7, 36.11], [-7.42, 3.04, 36.11], [-9.29, 4.36, 33.91], [-8.35, 1.74, 33.91], [-11.13, 1.72, 33.91], [-9.31, 0.39, 31.69], [-8.37, 5.69, 31.69], [-7.47, 3.06, 31.72], [-9.27, 4.34, 29.4], [-8.39, 1.69, 29.49], [-11.16, 1.76, 29.42], [-9.22, 0.51, 27.11], [-8.44, 5.76, 27.17], [-7.24, 2.94, 27.32]], "largest_force_eV_per_A": 0.069}, "notes_on_the_results": {"warnings": ["The slab of BaSrTi₂O₆ carries a field, by which its levels are put 0.21 eV lower at the interface than in its middle. The values are less sure for that.", "BaSrTi₂O₆'s bare levels, and so the dipole, are those of its partly filled plane, and may be far from a real surface's. So may the line-up, where the crystals hardly bond.", "In r²SCAN's narrower gaps the two crystals' bands overlap, so charge that passes between them may make the offsets too small.", "The joined cell has rearranged, moving an atom of O in BaSrTi₂O₆ by 2.9 Å, and another search could end elsewhere."]}, "run_times": ["structure search with the learned potential PET-MAD and D3 (230 atoms): 496 s on 16 vCPUs (Intel Xeon).", "r²SCAN+rVV10 potentials and edges of a bulk crystal in our DFT code, 2 runs (3 to 10 atoms): 7 to 10 s each on 16 vCPUs (AMD EPYC, Intel Xeon).", "HSE06 band edges of a bulk crystal in our DFT code, 2 runs (3 to 10 atoms): 7 to 11 s each on 16 vCPUs (AMD EPYC).", "r²SCAN+rVV10 relaxation of a slab in our DFT code, 3 runs (90 to 230 atoms): 71 to 926 s each on 16 vCPUs (AMD EPYC, Intel Xeon).", "r²SCAN+rVV10 single point of a slab in our DFT code, 3 runs (90 to 230 atoms): 66 to 515 s each on 16 vCPUs (AMD EPYC, Intel Xeon)."]}